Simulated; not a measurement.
{"material": "Pnma SrZrO₃(010) on Fm-3m CrN(100)", "family": "junctions of semiconductors and insulators", "design": {"substrate": "CrN", "film": "SrZrO3", "fit": 1}, "method": "One abrupt interface between two stoichiometric slabs in vacuum, at 0 K, with the film strained to the substrate. Indices are on the axes of each space group's standard setting. Each crystal was relaxed beforehand in r²SCAN+rVV10 in VASP. The learned potential PET-MAD ranked its faces and endings, and with D3 chose the arrangement, and but for magnetic metals and some other magnets set the film's thinning and inner displacements and each slab's far face, which DFT holds as they are. r²SCAN+rVV10 in our DFT code (PAW, 480 eV, dipole correction) relaxed up to 6 Å on each side of the interface, and the same atoms of each slab alone, for up to three pairs of endings. The values are those of the pair with the highest work of separation less the cost of its two cuts, which is the potential's less what the bare slabs gain in DFT. Band edges are those of the unstrained bulk crystals in HSE06, plus any spin–orbit shift from r²SCAN in VASP, lined up by the atoms' potentials in each slab's middle, and followed to the interface along any field there.", "check_against_measurements": {"summary": "The valence offsets were compared with published measurements on 103 pairs, whatever face was measured, and the conduction offsets on 40, many of them derived from measured gaps. They were 0.91 and 0.93 eV off (root mean square). Half of the valence offsets were within 0.38 eV, but 19 missed by over 1 eV, and the worst by 3.9 eV. Sorted afterwards, those with a face that is said to be made neutral by a partly filled plane, or with a warning of a field, did no better than predicting no change, and those with a gap of over 6 eV were about 1.2 eV off. The work and the dipole are unchecked. About a fifth of the library was added after this comparison: most of its magnets, ordered alloys and semimetals, every crystal of over 24 atoms, and those with Pr, Nd or a noble gas.", "properties": {"valence offset": {"bar": "missed, with a mean error in a change of 0.92 eV, against a bar of 0.35 and 1.76 for predicting no change", "least_change_taken_as_resolved": "0.95 eV"}, "conduction offset": {"bar": "missed, with a mean error in a change of 0.70 eV, against a bar of 0.35 and 1.42 for predicting no change", "least_change_taken_as_resolved": "0.95 eV"}}}, "known_limit": "Our DFT code often warns that a k-mesh, which is shifted off Γ, lacks the crystal's symmetry. For 107 bulk crystals with that warning, the HSE06 gaps were within 0.1 eV of VASP's. Its effect on the slabs is untested.", "warnings": ["Real CrN has another antiferromagnetic order than this one.", "HSE06 can miss a magnet's gap by over 1 eV. It makes those of iron(III)'s and chromium(III)'s oxides too wide, and those of manganese(II)'s compounds too narrow.", "Nothing tests how far the two crystals would react in time, or whether this interface could be grown. Other faces, endings or oxygen contents can give very different values."], "substrate": {"formula": "CrN", "space_group": "Fm-3m", "lattice_lengths_A": [4.15, 4.15, 4.15], "face": "(100)", "cells_in_the_ending": 1, "outer_planes_before_relaxing": "Cr₂N₂, Cr₂N₂ at 2.1 Å", "on_the_relaxed_bare_face": "each element's outermost atom lies at a depth of 0.0 Å for N and 0.1 Å for Cr", "space_group_note": "The group is that without the spins. The cell was relaxed in a magnetic order of lower symmetry.", "hse06_gap_eV": 1.62, "r2scan_rvv10_gap_without_spin_orbit_coupling_eV": 0.29, "spin_orbit_coupling_included": false, "bare_ionisation_energy_eV": 4.92, "bare_electron_affinity_eV": 3.3}, "film": {"formula": "SrZrO3", "space_group": "Pnma", "lattice_lengths_A": [5.826, 8.203, 5.782], "face": "(010)", "cells_in_the_ending": 1, "outer_planes_before_relaxing": "O₂, Zr₂ at 0.3 Å, O₂ at 0.6 Å, Sr₂O₂ at 2.4 Å", "on_the_relaxed_bare_face": "each element's outermost atom lies at a depth of 0.0 Å for O, 0.3 Å for Zr and 2.1 Å for Sr", "note": "The lattice lengths are the unstrained crystal's, and the bare levels the strained film's.", "hse06_gap_eV": 5.3, "r2scan_rvv10_gap_without_spin_orbit_coupling_eV": 4.28, "spin_orbit_coupling_included": true, "bare_ionisation_energy_eV": 6.74, "bare_electron_affinity_eV": 1.44}, "fit": "1 cell of SrZrO₃(010) on 2 of CrN(100), with [001] along [01-1], in 34.4 Å² and 138 atoms; the film is strained by +2.5% and −0.3% in the plane and −0.5% along its normal", "values": {"valence_offset_eV": -2.97, "conduction_offset_eV": 0.72, "work_of_separation_J_per_m2": 2.67, "shortest_distance_across_A": 2.06, "interface_dipole_eV": -1.14, "alignment": "straddling (type I), with the lower conduction edge in CrN and the higher valence edge in CrN"}, "standard_errors": {}, "definitions": {"valence_offset_eV": "The film's valence edge less the substrate's.", "conduction_offset_eV": "The film's conduction edge less the substrate's.", "work_of_separation_J_per_m2": "The energy to part the interface into two relaxed slabs, with the film still strained.", "shortest_distance_across_A": "The shortest distance between an atom of the substrate and one of the film.", "interface_dipole_eV": "How far joining raises the film's levels against the substrate's, from where a common vacuum level puts them."}, "search": ["the learned potential PET-MAD, with D3's dispersion, relaxed 30 placings of 2 pairs of endings, and has a work of separation of 2.46 J/m² for this one", "CrN ends, before relaxing and in one cell of its face, in Cr₂N₂, Cr₂N₂ at 2.1 Å", "SrZrO₃ ends, before relaxing and in one cell of its face, in O₂, Zr₂ at 0.3 Å, O₂ at 0.6 Å, Sr₂O₂ at 2.4 Å", "the potential has no spin, and was given Al in place of Cr", "in the search, magnetic CrN kept its bulk's structure throughout"], "other_endings": [], "bonding": "shortest distance across 2.06 Å (O–Cr, the film's atom first); contacts within 1.17 times their covalent radii and 0.7 Å of both atoms' shortest: O–Cr 11.6 per nm² at 2.06–2.31 Å, Zr–N 5.8 per nm² at 2.20 Å", "magnetism": ["bulk CrN is antiferromagnetic, with 2.8 µB on Cr, which came lowest from 3 collinear starts in VASP's r²SCAN before it was relaxed, by 23 meV for each magnetic atom; longer and non-collinear orders weren't tried, and the real crystal's may differ", "in our DFT code's spheres, which differ from VASP's, its magnetic atoms nearest the interface have 2.3 µB on Cr, against 2.3 µB on Cr at the bare face; inside the slab they have 2.3 to 2.4 µB on Cr", "CrN's cells are counted as magnetic ones, and its slab's moments needn't cancel", "with spins started as in the bulk, the joined cell has 0.0 µB, and its parts 0.0"], "moments_of_the_structures_atoms_bohr_magnetons": [2.42, -0.0, -2.42, 0.0, 2.35, 0.04, -2.35, -0.04, 2.37, -0.0, -2.37, 0.0, 2.36, -0.0, -2.36, 0.0, 2.36, 0.0, -2.36, -0.0, 2.37, 0.0, -2.37, -0.0, 2.37, 0.0, -2.37, 0.0, 2.34, 0.0, -2.36, -0.0, 2.36, -0.0, -2.36, -0.0, 2.34, -0.0, -2.28, 0.01, 2.34, 0.01, -2.32, -0.01, 2.42, -0.0, -2.42, 0.0, 2.35, 0.04, -2.35, -0.04, 2.37, -0.0, -2.37, 0.0, 2.36, -0.0, -2.36, 0.0, 2.36, 0.0, -2.36, -0.0, 2.37, 0.0, -2.37, -0.0, 2.37, -0.0, -2.37, -0.0, 2.37, 0.0, -2.34, -0.0, 2.36, 0.01, -2.36, 0.0, 2.27, -0.0, -2.34, 0.01, 2.34, 0.01, -2.32, -0.02, 0.0, 0.0, 0.0, 0.0, 0.0, -0.0, 0.0, 0.0, 0.0, 0.0, 0.0, -0.0, 0.0, 0.0, 0.0, 0.0, -0.0, 0.0, 0.0, 0.0, -0.0, -0.0, 0.0, 0.0, 0.0, 0.0, 0.0, 0.0, -0.0, -0.0, -0.0, -0.0, 0.0, 0.0, -0.0, -0.0, -0.0, 0.0, 0.0, 0.0, -0.0, 0.0, -0.0, 0.0, 0.01, 0.01, -0.0, -0.01, 0.01, 0.01], "structure": {"cell_A": [[0.0, 5.765, 0.0], [-5.971, 0.0, 0.0], [0.0, 0.0, 56.0]], "symbols": "Cr N Cr N Cr N Cr N Cr N Cr N Cr N Cr N Cr N Cr N Cr N Cr N Cr N Cr N Cr N Cr N Cr N Cr N Cr N Cr N Cr N Cr N Cr N Cr N Cr N Cr N Cr N Cr N Cr N Cr N Cr N Cr N Cr N Cr N Cr N Cr N Cr N Cr N Cr N Cr N Cr N Cr N Cr N Cr N Sr Sr O O O O Zr Zr O O Sr Sr O O O O Zr Zr O O Sr Sr O O O O Zr Zr O O Sr Sr O O O O Zr Zr O O Sr Sr O O O O Zr Zr O O", "substrate_atoms": 88, "positions_from_the_learned_potential_A": [[-0.0, 1.84, 7.4], [-1.49, 3.28, 7.4], [-0.0, 4.72, 7.4], [-1.49, 0.4, 7.4], [-1.49, 3.38, 9.47], [-0.0, 4.83, 9.47], [-1.49, 0.5, 9.47], [-0.0, 1.94, 9.47], [-0.0, 4.93, 11.54], [-1.49, 0.61, 11.54], [-0.0, 2.05, 11.54], [-1.49, 3.49, 11.54], [-1.49, 0.71, 13.61], [-0.0, 2.15, 13.61], [-1.49, 3.59, 13.61], [-0.0, 5.03, 13.61], [-0.0, 2.26, 15.69], [-1.49, 3.7, 15.69], [-0.0, 5.14, 15.69], [-1.49, 0.82, 15.69], [-1.49, 3.8, 17.76], [-0.0, 5.24, 17.76], [-1.49, 0.92, 17.76], [-0.0, 2.36, 17.76], [-0.0, 5.35, 19.83], [-1.49, 1.02, 19.83], [-0.0, 2.47, 19.83], [-1.49, 3.91, 19.83], [-1.49, 1.13, 21.9], [-0.0, 2.57, 21.9], [-1.49, 4.01, 21.9], [-0.0, 5.45, 21.9], [-0.0, 2.67, 23.97], [-1.49, 4.12, 23.97], [-0.0, 5.56, 23.97], [-1.49, 1.23, 23.97], [-1.49, 4.22, 26.05], [0.0, 5.66, 26.05], [-1.49, 1.34, 26.05], [-0.0, 2.78, 26.05], [-2.99, -0.0, 28.12], [-1.49, 1.44, 28.12], [-2.99, 2.88, 28.12], [-1.49, 4.32, 28.12], [-2.99, 1.84, 7.4], [-4.48, 3.28, 7.4], [-2.99, 4.72, 7.4], [-4.48, 0.4, 7.4], [-4.48, 3.38, 9.47], [-2.99, 4.83, 9.47], [-4.48, 0.5, 9.47], [-2.99, 1.94, 9.47], [-2.99, 4.93, 11.54], [-4.48, 0.61, 11.54], [-2.99, 2.05, 11.54], [-4.48, 3.49, 11.54], [-4.48, 0.71, 13.61], [-2.99, 2.15, 13.61], [-4.48, 3.59, 13.61], [-2.99, 5.03, 13.61], [-2.99, 2.26, 15.69], [-4.48, 3.7, 15.69], [-2.99, 5.14, 15.69], [-4.48, 0.82, 15.69], [-4.48, 3.8, 17.76], [-2.99, 5.24, 17.76], [-4.48, 0.92, 17.76], [-2.99, 2.36, 17.76], [-2.99, 5.35, 19.83], [-4.48, 1.02, 19.83], [-2.99, 2.47, 19.83], [-4.48, 3.91, 19.83], [-4.48, 1.13, 21.9], [-2.99, 2.57, 21.9], [-4.48, 4.01, 21.9], [-2.99, 5.45, 21.9], [-2.99, 2.67, 23.97], [-4.48, 4.12, 23.97], [-2.99, 5.56, 23.97], [-4.48, 1.23, 23.97], [-4.48, 4.22, 26.05], [-2.99, 5.66, 26.05], [-4.48, 1.34, 26.05], [-2.99, 2.78, 26.05], [0.0, 0.0, 28.12], [-4.48, 1.44, 28.12], [0.0, 2.88, 28.12], [-4.48, 4.32, 28.12], [-4.21, 4.42, 48.45], [-1.22, 1.34, 48.44], [-1.73, 4.73, 48.6], [-4.71, 1.03, 48.6], [-2.75, 2.61, 46.89], [-5.74, 3.15, 46.9], [-4.48, 1.45, 46.62], [-1.49, 4.31, 46.62], [-0.3, 0.26, 46.3], [-3.29, 5.5, 46.3], [-4.73, 4.36, 44.52], [-1.75, 1.4, 44.52], [-1.38, 3.89, 44.54], [-4.37, 1.87, 44.54], [-3.22, 5.55, 42.84], [-0.24, 0.21, 42.82], [-1.52, 4.32, 42.51], [-4.51, 1.44, 42.51], [-5.79, 3.09, 42.19], [-2.8, 2.67, 42.21], [-4.3, 4.28, 40.47], [-1.31, 1.48, 40.47], [-1.67, 4.76, 40.47], [-4.63, 1.01, 40.47], [-2.81, 2.67, 38.74], [-5.79, 3.09, 38.76], [-4.51, 1.44, 38.43], [-1.52, 4.32, 38.43], [-0.24, 0.21, 38.12], [-3.22, 5.55, 38.11], [-4.72, 4.36, 36.39], [-1.74, 1.4, 36.39], [-1.38, 3.89, 36.39], [-4.39, 1.87, 36.39], [-3.22, 5.55, 34.67], [-0.24, 0.2, 34.67], [-1.54, 4.31, 34.38], [-4.53, 1.45, 34.37], [-5.78, 3.1, 34.01], [-2.79, 2.65, 34.02], [-4.34, 4.3, 32.22], [-1.36, 1.46, 32.22], [-1.63, 4.72, 32.34], [-4.6, 1.03, 32.34], [-2.96, 2.86, 30.46], [-5.96, 2.89, 30.46], [-4.45, 1.42, 30.34], [-1.46, 4.35, 30.34], [-0.01, 0.01, 30.12], [-3.0, 5.74, 30.12]], "relaxed_positions_A": [[0.0, 1.84, 7.4], [-1.49, 3.28, 7.4], [0.0, 4.72, 7.4], [-1.49, 0.4, 7.4], [-1.49, 3.38, 9.47], [0.0, 4.83, 9.47], [-1.49, 0.5, 9.47], [0.0, 1.94, 9.47], [0.0, 4.93, 11.54], [-1.49, 0.61, 11.54], [0.0, 2.05, 11.54], [-1.49, 3.49, 11.54], [-1.49, 0.71, 13.61], [0.0, 2.15, 13.61], [-1.49, 3.59, 13.61], [0.0, 5.03, 13.61], [0.0, 2.26, 15.69], [-1.49, 3.7, 15.69], [0.0, 5.14, 15.69], [-1.49, 0.82, 15.69], [-1.49, 3.8, 17.76], [0.0, 5.24, 17.76], [-1.49, 0.92, 17.76], [0.0, 2.36, 17.76], [0.0, 5.35, 19.83], [-1.49, 1.02, 19.83], [0.0, 2.47, 19.83], [-1.49, 3.91, 19.83], [-1.49, 1.13, 21.9], [0.0, 2.57, 21.9], [-1.49, 4.01, 21.9], [0.0, 5.45, 21.9], [-0.0, 2.67, 23.96], [-1.49, 4.11, 23.98], [0.0, 5.55, 23.97], [-1.49, 1.23, 23.94], [-1.49, 4.23, 26.03], [-0.0, 5.66, 26.04], [-1.49, 1.34, 26.04], [0.0, 2.78, 26.07], [-2.99, 0.01, 28.1], [-1.49, 1.45, 28.03], [-2.98, 2.89, 28.1], [-1.49, 4.32, 28.1], [-2.99, 1.84, 7.4], [-4.48, 3.28, 7.4], [-2.99, 4.72, 7.4], [-4.48, 0.4, 7.4], [-4.48, 3.38, 9.47], [-2.99, 4.83, 9.47], [-4.48, 0.5, 9.47], [-2.99, 1.94, 9.47], [-2.99, 4.93, 11.54], [-4.48, 0.61, 11.54], [-2.99, 2.05, 11.54], [-4.48, 3.49, 11.54], [-4.48, 0.71, 13.61], [-2.99, 2.15, 13.61], [-4.48, 3.59, 13.61], [-2.99, 5.03, 13.61], [-2.99, 2.26, 15.69], [-4.48, 3.7, 15.69], [-2.99, 5.14, 15.69], [-4.48, 0.82, 15.69], [-4.48, 3.8, 17.76], [-2.99, 5.24, 17.76], [-4.48, 0.92, 17.76], [-2.99, 2.36, 17.76], [-2.99, 5.35, 19.83], [-4.48, 1.02, 19.83], [-2.99, 2.47, 19.83], [-4.48, 3.91, 19.83], [-4.48, 1.13, 21.9], [-2.99, 2.57, 21.9], [-4.48, 4.01, 21.9], [-2.99, 5.45, 21.9], [-2.98, 2.67, 23.96], [-4.48, 4.11, 23.94], [-2.99, 5.55, 23.97], [-4.48, 1.23, 23.97], [-4.48, 4.23, 26.04], [-2.98, 5.66, 26.04], [-4.48, 1.34, 26.03], [-2.99, 2.78, 26.07], [-0.0, 0.02, 28.1], [-4.48, 1.45, 28.1], [0.0, 2.89, 28.1], [-4.48, 4.32, 28.03], [-4.2, 4.42, 48.44], [-1.22, 1.34, 48.43], [-1.73, 4.73, 48.59], [-4.71, 1.03, 48.59], [-2.75, 2.61, 46.88], [-5.74, 3.15, 46.89], [-4.47, 1.45, 46.61], [-1.49, 4.31, 46.61], [-0.3, 0.26, 46.29], [-3.28, 5.5, 46.29], [-4.73, 4.36, 44.51], [-1.74, 1.41, 44.51], [-1.38, 3.89, 44.53], [-4.37, 1.87, 44.53], [-3.22, 5.55, 42.83], [-0.24, 0.21, 42.81], [-1.52, 4.32, 42.5], [-4.51, 1.44, 42.5], [-5.79, 3.09, 42.18], [-2.8, 2.67, 42.2], [-4.29, 4.28, 40.46], [-1.31, 1.48, 40.46], [-1.66, 4.76, 40.46], [-4.62, 1.01, 40.46], [-2.8, 2.67, 38.73], [-5.79, 3.09, 38.74], [-4.5, 1.44, 38.42], [-1.52, 4.32, 38.42], [-0.24, 0.21, 38.11], [-3.22, 5.55, 38.1], [-4.72, 4.37, 36.38], [-1.73, 1.4, 36.38], [-1.38, 3.89, 36.38], [-4.38, 1.87, 36.38], [-3.22, 5.55, 34.65], [-0.24, 0.21, 34.65], [-1.53, 4.31, 34.35], [-4.52, 1.45, 34.35], [-5.77, 3.11, 34.02], [-2.78, 2.65, 34.03], [-4.36, 4.31, 32.22], [-1.38, 1.45, 32.22], [-1.61, 4.69, 32.32], [-4.58, 1.06, 32.32], [-2.97, 2.87, 30.4], [-5.95, 2.89, 30.4], [-4.46, 1.42, 30.3], [-1.47, 4.34, 30.3], [-0.01, 0.01, 30.16], [-2.99, 5.75, 30.16]], "largest_force_eV_per_A": 0.043}, "run_times": ["structure search with the learned potential PET-MAD and D3 (138 atoms): 360 s on 16 vCPUs (AMD EPYC).", "r²SCAN+rVV10 potentials and edges of a bulk crystal in our DFT code, 2 runs (4 to 20 atoms): 5 to 7 s each on 16 vCPUs (AMD EPYC).", "HSE06 band edges of a bulk crystal in our DFT code (4 atoms): 26 s on 16 vCPUs (Intel Xeon).", "HSE06 band edges of a bulk crystal in our DFT code (20 atoms): 8 s on 60 vCPUs (AMD EPYC).", "r²SCAN+rVV10 relaxation of a slab in our DFT code, 3 runs (50 to 138 atoms): 86 to 2,344 s each on 16 vCPUs (AMD EPYC, Intel Xeon).", "r²SCAN+rVV10 single point of a slab in our DFT code, 3 runs (50 to 138 atoms): 36 to 380 s each on 16 vCPUs (AMD EPYC, Intel Xeon)."]}